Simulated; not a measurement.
{"reaction": "ReF6 + Zn(C2H5)2 → Re(C2H5)F5 + Zn(C2H5)F", "what": "Exchange of ligands in the gas: F on Re changes places with C2H5 on the Zn of Zn(C2H5)2.", "about": "One reaction of two uncharged molecules in the gas. The first is a precursor for atomic layer or chemical vapour deposition, a fragment of one or the product of its earlier exchanges, and the other a co-reactant, etchant, by-product or radical that it may meet. Such reactions run where doses overlap, and are only analogues of those on a surface. The reaction was listed by rule, so the same pair may react faster in another way, and its molecules may never have been made. Each is taken as a monomer, though some, such as BH3 and many of Al's, dimerise. Formulas show which atoms are joined, and no multiple bonds.", "method": {"program": "PySCF 2.15.1, in Gaussian basis sets with density fitting. Elements beyond Kr have scalar-relativistic core potentials, and lighter ones no relativity.", "search": "The learned potential OrbMol-v2 searched each molecule's shapes, conformers and spins. It sought the path from random guesses with the bonds half made, and by drawing the free molecules together, and followed each saddle down on both sides. Isomers of one complex are taken to interconvert freely.", "structures": "The lowest few forms of each molecule and the lowest path's saddles were relaxed in ωB97X-D3(BJ), in def2-TZVP with def2-SVP on C and H. So were that path's intermediates, and the reactants' complex and the deepest one where the potential binds them by over 34 kJ/mol, in one whole spin. That functional also gave the harmonic vibrations (by finite differences), the dipoles, the Mayer bond orders and the Hirshfeld charges, whose free atoms are spherical, spin-restricted Hartree–Fock ones.", "energies": "Single points on those structures in def2-TZVPD, with no counterpoise correction. ωB97M-V is the main method, and each molecule has the spin that is lowest in it. Open shells are unrestricted, and so is a singlet saddle, pair's complex or molecule with a partly filled d shell, where ωB97X-D3(BJ) finds that lower. Those states were tested for stability only in that functional, from which the others start. The d⁰ molecules of Cr, Ru and Os were tested too, unless a doubt says otherwise, but are taken as open shells only where all four functionals prefer that by 8 kJ/mol or more, since exact exchange favours it. Other singlet molecules are restricted and untested. r²SCAN has no exact exchange, and usually puts barriers too low. Spin–orbit coupling is left out, but for the levels of free O, OH and halogen atoms, which are from separate first-order PBE0 runs in our DFT code.", "CCSD(T)": "On restricted Hartree–Fock orbitals with a frozen core, in def2-TZVPP, plus MP2's change on going to def2-QZVPP. It isn't extrapolated to a complete basis. Transition metals' outer s and p shells, and the d shells of Ga to Br and In to I, are correlated in these valence bases with no counterpoise correction, which overbinds their saddles and complexes (by up to 26 kJ/mol, or 39%, in a few tests in MP2).", "thermal_terms": "Ideal gases at 1 bar, of rigid rotors with unscaled harmonic vibrations, each in one conformer. The entropy of modes under about 100 cm⁻¹ is damped by Grimme's formula. All the methods share these terms.", "rates": "Transition-state theory from the free reactants over each saddle, with Eckart's tunnelling. That is in series with their meeting, as hard spheres 5 Å across, and with the products' parting, by detailed balance with such a meeting (or for a single product, with its falling apart at kT/h). They're forward rates, in the limit of high pressure, with any complex in a steady state. An error of 10 kJ/mol changes one eightfold at 300 °C. The shared entropies' error can be tenfold too, and isn't in the spread."}, "known_errors": ["Against measurements on small molecules, ωB97M-V missed three of our five marks. Its reaction enthalpies are off by 7 kJ/mol on average (8%) in 27 cases with no transition metal, which passed, and by 20 (24%) in 14 with one, which missed. Its 16 rates of abstraction are off threefold on average, which passed. Its 12 other rates are off twentyfold, and their changes between like cases by 106%, which missed. The worst are its only two of transition metals: Ti(NMe2)4 with NH3 is ten million times too slow, for no known reason, and Fe(CO)4 with H2, which changes spin, 20,000 times too fast. Its 20 activation energies are off by 7 kJ/mol (42%), which missed. In that order CCSD(T), which lacks that Ti case, is off by 6%, 16%, elevenfold, eightfold and 21%. Four more cases have no calculated rate. Nearly all the rates are of silanes and germanes, and none is of Mo, W, Ru, Rh or Ir, nor of an exchange between centres, a silylation, an addition to an oxo or a transfer of O.", "In 47 random cases with a rate, most of them small, a separate search from other random starts gave one over ten times higher in 1 (2%), by 300,000 times, and over ten times lower in 2.", "DFT refines only the potential's lowest saddle for a stage, unless that fails. "], "molecules": {"ReF6": {"spin": "doublet", "reacting_bonds": ["Re–F 1.82 Å, order 1.07"], "charges_e": ["Re +0.92"], "dipole_D": 0.0, "symmetry_number": 24}, "Zn(C2H5)2": {"spin": "singlet", "reacting_bonds": ["Zn–C 1.96 Å, order 0.97"], "charges_e": ["Zn +0.48"], "dipole_D": 0.13, "symmetry_number": 2}, "Re(C2H5)F5": {"spin": "doublet", "reacting_bonds": ["Re–C 2.08 Å, order 1.04"], "charges_e": ["Re +0.83"], "dipole_D": 3.34, "symmetry_number": 1}, "Zn(C2H5)F": {"spin": "singlet", "reacting_bonds": ["Zn–F 1.76 Å, order 0.79"], "charges_e": ["Zn +0.56"], "dipole_D": 2.9, "symmetry_number": 1}}, "reaction_enthalpy_at_298_K_kJ_mol": {"ωB97M-V": -46.0, "PW6B95-D3(BJ)": -48.8, "PBE0-D3(BJ)": -42.5, "r²SCAN-D4": -34.6, "CCSD(T)": -52.6, "range": "18.0 kJ/mol, 40% of their mean size", "signs": "agree"}, "of_which_zero_point_kJ_mol": 5.2, "reaction_entropy_at_298_K_J_mol_K": 3.8, "ωB97M-V_reaction_free_energy_at_1_bar_kJ_mol": {"100 °C": -47.6, "200 °C": -48.1, "300 °C": -48.7, "400 °C": -49.2}, "paths": [{"whole_spin": "doublet", "tries": 200, "path": "The lowest found. A lower one may exist.", "stages": [{"imaginary_mode_cm-1": "117i", "enthalpy_over_the_free_reactants_at_298_K_kJ_mol": {"ωB97M-V": 38.8, "PW6B95-D3(BJ)": 28.3, "PBE0-D3(BJ)": 37.8, "r²SCAN-D4": 23.7, "range": "15.1 kJ/mol, 47% of their mean size", "signs": "agree"}, "of_which_zero_point_kJ_mol": 7.2, "entropy_at_298_K_J_mol_K": -183.8, "parting": ["Re–F 1.85 Å, order 0.98", "Zn–C 1.99 Å, order 0.82"], "forming": ["Re–C 3.09 Å, order 0.22", "Zn–F 2.71 Å, order 0.03"], "charge_on_the_first_reactants_atoms_e": -0.05, "spin_on_them": 1.0, "structure_Å": "Re 0.00 0.00 0.00; F -1.81 0.44 0.01; F 0.16 0.79 1.64; F -0.30 -1.43 1.13; F -0.31 -1.38 -1.18; F 1.82 -0.32 -0.01; F 0.16 0.85 -1.63; Zn -1.17 2.95 -0.55; C -2.94 3.30 -1.29; H -2.99 4.35 -1.62; H -3.67 3.22 -0.46; C -3.33 2.36 -2.43; H -2.64 2.44 -3.29; H -3.32 1.30 -2.11; H -4.35 2.57 -2.81; C 0.71 3.00 0.11; H 1.08 3.65 -0.71; H 1.44 2.18 0.09; C 0.79 3.72 1.46; H 0.19 4.65 1.47; H 1.83 4.00 1.72; H 0.41 3.09 2.28"}], "lowest_complexes_found": [{"what": "the products' complex", "enthalpy_over_the_free_reactants_at_298_K_kJ_mol": {"ωB97M-V": -149.4, "PW6B95-D3(BJ)": -151.7, "PBE0-D3(BJ)": -128.1, "r²SCAN-D4": -129.2, "range": "23.6 kJ/mol, 17% of their mean size", "signs": "agree"}, "entropy_at_298_K_J_mol_K": -184.8, "parting": ["Re–F 2.03 Å, order 0.51", "Zn–C 4.37 Å, order 0.00"], "forming": ["Re–C 2.14 Å, order 0.95", "Zn–F 2.05 Å, order 0.29"], "other_bonds_between_the_two": ["F–Zn 2.21 Å, order 0.19", "F–Zn 2.06 Å, order 0.29"], "charge_on_the_first_reactants_atoms_e": -0.39, "spin_on_them": 1.01}, {"what": "the reactants' complex", "enthalpy_over_the_free_reactants_at_298_K_kJ_mol": {"ωB97M-V": -10.7, "PW6B95-D3(BJ)": -16.7, "PBE0-D3(BJ)": -12.4, "r²SCAN-D4": -25.3, "range": "14.6 kJ/mol, 90% of their mean size", "signs": "agree"}, "entropy_at_298_K_J_mol_K": -141.5, "parting": ["Re–F 1.85 Å, order 1.00", "Zn–C 1.96 Å, order 0.97"], "forming": ["Re–C 4.27 Å, order 0.00", "Zn–F 2.86 Å, order 0.02"], "charge_on_the_first_reactants_atoms_e": 0.09, "spin_on_them": 1.0}]}], "rates": {"°C": [100, 200, 300, 400], "log10_rate_constant_cm3_per_molecule_and_s": {"ωB97M-V": [-21.5, -20.3, -19.4, -18.8], "PW6B95-D3(BJ)": [-20.1, -19.1, -18.5, -18.0], "PBE0-D3(BJ)": [-21.4, -20.2, -19.3, -18.7], "r²SCAN-D4": [-19.4, -18.6, -18.0, -17.6], "range": [2.1, 1.7, 1.4, 1.2]}, "ωB97M-V_log10_chance_per_collision": [-11.9, -10.7, -9.9, -9.3], "ωB97M-V_limited_at_300_°C_by": "a saddle", "ωB97M-V_tunnelling_factor_at_the_highest_saddle": [1.0, 1.0, 1.0, 1.0]}, "doubts": ["An open 5d shell has strong spin–orbit coupling, which is left out, and can move these energies by tens of kJ/mol."], "run_times": ["search over shapes, conformers and spins, with the learned potential OrbMol-v2, 4 runs (7 to 15 atoms): 17 to 50 s each on 4 vCPUs (AMD EPYC, Intel Xeon).", "ωB97X-D3(BJ) relaxations and vibrations, and single points in four functionals, in PySCF (7 atoms): 1,198 s on 16 vCPUs (AMD EPYC).", "ωB97X-D3(BJ) relaxations and vibrations, and single points in four functionals, in PySCF, 2 runs (13 to 15 atoms): 303 to 1,837 s each on 8 vCPUs (AMD EPYC).", "ωB97X-D3(BJ) relaxations and vibrations, and single points in four functionals, in PySCF (9 atoms): 162 s on 4 vCPUs (AMD EPYC).", "search for a reaction's path, with the learned potential OrbMol-v2, 2 runs (22 atoms): 770 to 1,038 s each on 16 vCPUs (AMD EPYC).", "ωB97X-D3(BJ) saddle search and vibrations, and single points in four functionals, in PySCF (22 atoms): 4,550 s on 16 vCPUs (AMD EPYC).", "ωB97X-D3(BJ) relaxation of a complex, its vibrations, and single points in four functionals, in PySCF, 2 runs (22 atoms): 4,683 to 17,586 s each on 16 vCPUs (AMD EPYC).", "CCSD(T) in a triple-zeta basis, and MP2 in that and a quadruple-zeta one, in PySCF, 2 runs (7 to 15 atoms): 1,568 to 3,675 s each on 16 vCPUs (AMD EPYC).", "CCSD(T) in a triple-zeta basis, and MP2 in that and a quadruple-zeta one, in PySCF (13 atoms): 13,677 s on 32 vCPUs (Intel Xeon).", "CCSD(T) in a triple-zeta basis, and MP2 in that and a quadruple-zeta one, in PySCF (9 atoms): 430 s on 8 vCPUs (AMD EPYC)."]}